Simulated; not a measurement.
{"formula": "Ba5P3H", "space_group": "P6_3/mcm", "property": "orbital make-up of the electronic states", "method": {"name": "r²SCAN+rVV10, with Löwdin's projections of the states", "program": "our DFT code", "known_error": "In our tests on 61 crystals, our DFT code and VASP agreed within 0.05 eV on a centre and 1 point on a share nine times in ten, but another choice of orbitals often changes a share by 10 to 60% of itself, and typically moves a centre by 0.1 eV, or by 0.3 for an early metal's d and 0.7 for a metal's p."}, "notes": ["Our DFT code projects the states on free atoms' orbitals, made orthogonal by Löwdin's method, and our own script averages over energy, so counts and shares are approximate.", "A shell's centre is the mean energy of the middle 80% of its filled states, over all its element's atoms, and its marks are the means around their 10% and 90% points. Its count includes its share of the bonds, so a formally empty shell has one too.", "Energies are from the valence-band top, and states are counted down to −12 eV, or −17 for Ba 5p and P 3p. A shell may have gaps between its marks, so its centre is a mean and needn't be a level. Weight in a distant band can pull a mark far out, and the centre too.", "The shares of the highest filled and the lowest empty state are means over any states that are degenerate with them. Those within 0.3 eV can differ, since a flatter band nearby can outweigh that state.", "The rest of the states lies in shells that aren't named, such as most elements' outer s, or in no orbital, as between the atoms. Most metals' empty p shells aren't projected on, so their neighbours' counts and shares take in part of that weight.", "The empty d shell of Ba is projected on for the shares, and not for the counts.", "The d shell of Ba is wide enough to take in part of the neighbours' states, so its weight in the filled states can be too high.", "These states are calculated without spin–orbit coupling, which would split Ba 5p."], "caution": "The crystal's structure or ground state is in some doubt; see the notes after the results.", "structure": {"cell": {"a": 9.232, "c": 7.419}, "sites": [["Ba", "4d", "1/3", "2/3", 0], ["Ba", "6g", 0.2522, 0, 0.25], ["P", "6g", 0.6062, 0, 0.25], ["H", "2b", 0, 0, 0]], "relaxed_in": "r²SCAN+rVV10", "starting_structure": "a guess, made by putting other elements into another crystal's structure, and relaxing or resizing it with learned potentials"}, "values": {"filled_shells": {"Ba 5p": {"electrons_per_atom": 6.0, "centre_eV": -13.5, "lower_mark_eV": -14.0, "upper_mark_eV": -13.0}, "P 3p": {"electrons_per_atom": 4.9, "centre_eV": -1.27, "lower_mark_eV": -2.0, "upper_mark_eV": -0.7}, "H 1s": {"electrons_per_atom": 1.6, "centre_eV": -3.28, "lower_mark_eV": -3.4, "upper_mark_eV": -2.5}}, "shares_within_0.3_eV_of_the_valence_band_top_percent": {"P 3p": 79, "Ba 5d": 16, "the rest": 4}, "shares_within_0.3_eV_of_the_conduction_band_bottom_percent": {"Ba 5d": 84, "P 3p": 8, "the rest": 8}, "shares_of_the_highest_filled_state_percent": {"P 3p": 90, "Ba 5d": 5, "the rest": 4}, "shares_of_the_lowest_empty_state_percent": {"Ba 5d": 90, "P 3p": 4, "H 1s": 1, "the rest": 5}}, "ground_state": {"method": "r²SCAN+rVV10", "program": "our DFT code", "energy_above_hull_meV_per_atom": 0, "magnetic_order": "none"}, "notes_on_the_results": {"notes": ["The highest energy at which Ba 5p holds most of the states is −12.94 eV, and the next band begins 3.85 eV above that.", "The remaining notes are on the crystal's structure and ground state.", "At its size, the gap in r²SCAN+rVV10 is typically 20 to 40% too narrow, by our tests, and can be under half the real one."]}, "run_times": {"this_property": ["Our DFT code, r²SCAN+rVV10 single point with density of states, 2 runs (18 atoms, 4×4×4 k-mesh, 392-point k-mesh for the density of states): 45 to 50 s each on 16 vCPUs (Intel Xeon).", "Of these, the runs added for the analysis of the shells (methods run: r²SCAN+rVV10) used 13 vCPU-minutes.", "Of these, the runs added for the analysis of the band edges (methods run: r²SCAN+rVV10) used 12 vCPU-minutes.", "A calculation may also rest on runs that weren't added for it."]}}